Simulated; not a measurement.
{"formula": "LiAtO3", "space_group": "P6_3", "property": "Bader charges", "method": {"name": "r²SCAN, with Bader's analysis of the density", "program": "our DFT code", "known_error": "In our tests on over 100 crystals, our DFT code's and VASP's mean charges of an element differed by 0.01 e in the median, and by about 0.3 e at most, in perchlorates, where our DFT code's match a calculation with all the electrons."}, "notes": ["A Bader charge is not an oxidation state: in a salt it's usually smaller, and in an alloy it also counts how the atoms share the space.", "Our own script averages the atoms' charges, and gives any maximum of the density on a bond between two like atoms of a non-metal or metalloid to those atoms.", "The values leave out spin–orbit coupling.", "The remaining notes are on the crystal's structure and ground state.", "Nearly all the compounds of At from which the hull is built are copies of like elements' compounds, so a missing competing phase is likelier than usual.", "Spin–orbit coupling, left out unless a result names it, is strong in At. In our r²SCAN tests it raised four astatides' formation energies by 0.2 eV per At atom, lowered KAtF₄'s by as much, and narrowed the astatides' gaps by up to 0.9 eV.", "The gap in r²SCAN is typically 20 to 30% too narrow, by our tests.", "With spin–orbit coupling a gap in r²SCAN is usually too narrow, so it needn't be nearer the real one than the gap without."], "caution": "The crystal's structure or ground state is in some doubt; see the notes after the results.", "structure": {"cell": {"a": 5.426, "c": 4.94}, "sites": [["Li", "2a", 0, 0, 0], ["At", "2b", "1/3", "2/3", 0.0336], ["O", "6c", 0.0535, 0.3354, 0.2418]], "relaxed_in": "r²SCAN", "starting_structure": "a guess, made by putting other elements into another crystal's structure, with its cell estimated from like compounds, by learned potentials and a fit to DFT's volumes"}, "values": {"mean_charges_e": {"Li": 0.9, "At": 2.75, "O": -1.22}, "mean_basin_volumes_Å3": {"Li": 2.9, "At": 16.1, "O": 14.7}}, "ground_state": {"method": "r²SCAN", "program": "our DFT code", "energy_above_hull_meV_per_atom": 26, "magnetic_order": "none"}, "notes_on_the_results": {"notes": ["The remaining notes are on the crystal's structure and ground state.", "The crystal lies 26 meV per atom above another structure of this formula, one built by analogy with a form of NaIO₃, in space group Pnma."]}, "run_times": {"this_property": ["Our DFT code, r²SCAN single point with Bader charges (10 atoms, 392 k-points): 29 s on 4 vCPUs (Intel Xeon)."]}}